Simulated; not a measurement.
{"material": "P-4m2 AlGaAs₂(001) [zincblende (100)] on P4₂/mnm MgF₂(100)", "family": "junctions of semiconductors and insulators", "design": {"substrate": "MgF2", "film": "AlGaAs2", "fit": 1}, "method": "One abrupt interface between two stoichiometric slabs in vacuum, at 0 K, with the film strained to the substrate. Indices are on the axes of each space group's standard setting. Each crystal was relaxed beforehand in r²SCAN+rVV10 in VASP. The learned potential PET-MAD ranked its faces and endings, and with D3 chose the arrangement, and but for magnetic metals and some other magnets set the film's thinning and inner displacements and each slab's far face, which DFT holds as they are. r²SCAN+rVV10 in our DFT code (PAW, 480 eV, dipole correction) relaxed up to 6 Å on each side of the interface, and the same atoms of each slab alone, for up to three pairs of endings. The values are those of the pair with the highest work of separation less the cost of its two cuts, which is the potential's less what the bare slabs gain in DFT. Band edges are those of the unstrained bulk crystals in HSE06, plus any spin–orbit shift from r²SCAN in VASP, lined up by the atoms' potentials in each slab's middle, and followed to the interface along any field there.", "check_against_measurements": {"summary": "The valence offsets were compared with published measurements on 103 pairs, whatever face was measured, and the conduction offsets on 40, many of them derived from measured gaps. They were 0.91 and 0.93 eV off (root mean square). Half of the valence offsets were within 0.38 eV, but 19 missed by over 1 eV, and the worst by 3.9 eV. Sorted afterwards, those with a face that is said to be made neutral by a partly filled plane, or with a warning of a field, did no better than predicting no change, and those with a gap of over 6 eV were about 1.2 eV off. The work and the dipole are unchecked. About a fifth of the library was added after this comparison: most of its magnets, ordered alloys and semimetals, every crystal of over 24 atoms, and those with Pr, Nd or a noble gas.", "properties": {"valence offset": {"bar": "missed, with a mean error in a change of 0.92 eV, against a bar of 0.35 and 1.76 for predicting no change", "least_change_taken_as_resolved": "0.95 eV"}, "conduction offset": {"bar": "missed, with a mean error in a change of 0.70 eV, against a bar of 0.35 and 1.42 for predicting no change", "least_change_taken_as_resolved": "0.95 eV"}}}, "warnings": ["Under this face, AlGaAs₂'s ordered cell has planes with unlike shares of Ga and Al, where a random alloy's are alike. So its bare levels and the values belong to this ordering and ending, and needn't be the alloy's.", "AlGaAs₂ is a small ordered cell, which stands for a crystal whose mixed atoms are usually disordered. Its gap and band edges may differ from a random one's by a few tenths of an eV.", "Nothing tests how far the two crystals would react in time, or whether this interface could be grown. Other faces, endings or oxygen contents can give very different values."], "caution": "Some of these results are doubtful; see the notes after them.", "substrate": {"formula": "MgF2", "space_group": "P4_2/mnm", "lattice_lengths_A": [4.586, 4.586, 3.027], "face": "(100)", "cells_in_the_ending": 1, "outer_planes_before_relaxing": "F, Mg at 0.9 Å, F at 1.8 Å, F at 2.3 Å", "on_the_relaxed_bare_face": "each element's outermost atom lies at a depth of 0.0 Å for F and 1.0 Å for Mg", "hse06_gap_eV": 9.63, "r2scan_rvv10_gap_without_spin_orbit_coupling_eV": 8.14, "spin_orbit_coupling_included": false, "bare_ionisation_energy_eV": 11.62, "bare_electron_affinity_eV": 1.99}, "film": {"formula": "AlGaAs2", "space_group": "P-4m2", "lattice_lengths_A": [3.996, 3.996, 5.672], "face": "(001)", "cells_in_the_ending": 2, "outer_planes_before_relaxing": "Ga, As₂ at 1.4 Å, Al₂ at 2.8 Å", "on_the_relaxed_bare_face": "each element's outermost atom lies at a depth of 0.0 Å for Ga, 0.1 Å for As and 1.6 Å for Al", "note": "The lattice lengths are the unstrained crystal's, and the bare levels the strained film's.", "hse06_gap_eV": 1.75, "r2scan_rvv10_gap_without_spin_orbit_coupling_eV": 1.46, "spin_orbit_coupling_included": true, "bare_ionisation_energy_eV": 5.23, "bare_electron_affinity_eV": 3.48}, "fit": "6 cells of AlGaAs₂(001) on 7 of MgF₂(100), with [1-10] along [01-1], in 97.2 Å² and 264 atoms; the film is strained by +4.9% and −3.3% in the plane and −0.6% along its normal", "values": {"valence_offset_eV": 6.58, "conduction_offset_eV": -1.3, "work_of_separation_J_per_m2": 0.21, "shortest_distance_across_A": 2.26, "interface_dipole_eV": 0.2, "alignment": "straddling (type I), with the lower conduction edge in AlGaAs₂ and the higher valence edge in AlGaAs₂"}, "standard_errors": {}, "definitions": {"valence_offset_eV": "The film's valence edge less the substrate's.", "conduction_offset_eV": "The film's conduction edge less the substrate's.", "work_of_separation_J_per_m2": "The energy to part the interface into two relaxed slabs, with the film still strained.", "shortest_distance_across_A": "The shortest distance between an atom of the substrate and one of the film.", "interface_dipole_eV": "How far joining raises the film's levels against the substrate's, from where a common vacuum level puts them."}, "search": ["the learned potential PET-MAD, with D3's dispersion, relaxed 32 placings, and has a work of separation of 0.21 J/m² for this one", "MgF₂ ends, before relaxing and in one cell of its face, in F, Mg at 0.9 Å, F at 1.8 Å, F at 2.3 Å", "AlGaAs₂(001) is made neutral by a partly filled outer plane, and ends, before relaxing and in 2 cells of its face, in Ga, As₂ at 1.4 Å, Al₂ at 2.8 Å", "AlGaAs₂'s indices are on its ordered cell's axes, and its (001) is the (100) face of its parent zincblende"], "other_endings": [], "bonding": "shortest distance across 2.26 Å (Ga–F, the film's atom first); contacts within 1.17 times their covalent radii and 0.7 Å of both atoms' shortest: none", "structure": {"cell_A": [[3.027, 4.586, 0.0], [-15.133, 9.173, 0.0], [0.0, 0.0, 53.76]], "symbols": "F Mg F F Mg F F Mg F F Mg F F Mg F F Mg F F Mg F F Mg F F Mg F F Mg F F Mg F F Mg F F Mg F F Mg F F Mg F F Mg F F Mg F F Mg F F Mg F F Mg F F Mg F F Mg F F Mg F F Mg F F Mg F F Mg F F Mg F F Mg F F Mg F F Mg F F Mg F F Mg F F Mg F F Mg F F Mg F F Mg F F Mg F F Mg F F Mg F F Mg F F Mg F F Mg F F Mg F F Mg F F Mg F F Mg F F Mg F F Mg F F Mg F F Mg F F Mg F F Mg F F Mg F F Mg F F Mg F F Mg F Ga As As Al Al As As Ga Ga As As Al Al As As Ga Ga As As Al Al As As Ga Ga As As Al Al As As Ga Ga As As Al Al As As Ga Ga As As Al Al As As Ga Ga As As Al Al As As Ga Ga As As Al Al As As Ga Ga As As Al Al As As Ga Ga As As Al Al As As Ga Ga As As Al Al As As Ga Ga As As Al Al As As Ga", "substrate_atoms": 168, "positions_from_the_learned_potential_A": [[-12.11, 10.81, 6.54], [-10.59, 11.41, 7.52], [-12.11, 12.48, 8.37], [-10.59, 10.13, 8.98], [-12.11, 9.18, 9.86], [-10.59, 12.83, 10.75], [-12.11, 10.55, 11.27], [-10.59, 11.47, 12.17], [-12.11, 12.37, 13.08], [-10.59, 10.08, 13.56], [-12.11, 9.17, 14.46], [-13.62, 8.27, 15.37], [-12.11, 10.56, 15.85], [-10.59, 11.47, 16.76], [-12.11, 12.37, 17.66], [-10.59, 10.08, 18.15], [-12.11, 9.17, 19.05], [-13.62, 8.27, 19.97], [-12.09, 10.56, 20.48], [-10.59, 11.48, 21.35], [-12.1, 12.42, 22.3], [-10.57, 10.25, 22.9], [-12.1, 9.21, 23.65], [-13.65, 9.05, 24.85], [-9.08, 10.81, 6.54], [-10.59, 6.82, 7.52], [-12.11, 7.89, 8.37], [-7.57, 10.13, 8.98], [-9.08, 9.18, 9.86], [-10.59, 8.25, 10.75], [-9.08, 10.55, 11.27], [-10.59, 6.88, 12.17], [-12.11, 7.78, 13.08], [-7.57, 10.08, 13.56], [-9.08, 9.17, 14.46], [-10.59, 8.27, 15.37], [-9.08, 10.56, 15.85], [-10.59, 6.88, 16.76], [-12.11, 7.78, 17.66], [-7.57, 10.08, 18.15], [-9.08, 9.17, 19.05], [-10.6, 8.26, 19.97], [-9.08, 10.53, 20.5], [-10.6, 6.87, 21.38], [-12.14, 7.85, 22.26], [-7.56, 10.18, 22.9], [-9.09, 9.08, 23.68], [-10.66, 8.38, 24.52], [-6.05, 6.22, 6.54], [-4.54, 6.82, 7.52], [-6.05, 7.89, 8.37], [-4.54, 5.54, 8.98], [-6.05, 4.59, 9.86], [-4.54, 8.25, 10.75], [-6.05, 5.96, 11.27], [-4.54, 6.88, 12.17], [-6.05, 7.78, 13.08], [-4.54, 5.49, 13.56], [-6.05, 4.59, 14.46], [-4.54, 8.27, 15.37], [-6.05, 5.97, 15.85], [-4.54, 6.88, 16.76], [-6.05, 7.78, 17.66], [-4.54, 5.49, 18.15], [-6.05, 4.59, 19.05], [-4.54, 8.24, 19.96], [-6.04, 5.91, 20.52], [-4.54, 6.87, 21.37], [-6.05, 7.8, 22.25], [-4.53, 5.59, 22.95], [-6.05, 4.52, 23.67], [-4.48, 8.37, 24.6], [-9.08, 6.22, 6.54], [-7.57, 6.82, 7.52], [-9.08, 7.89, 8.37], [-7.57, 5.54, 8.98], [-6.05, 9.18, 9.86], [-7.57, 8.25, 10.75], [-9.08, 5.96, 11.27], [-7.57, 6.88, 12.17], [-9.08, 7.78, 13.08], [-7.57, 5.49, 13.56], [-6.05, 9.17, 14.46], [-7.57, 8.27, 15.37], [-9.08, 5.97, 15.85], [-7.57, 6.88, 16.76], [-9.08, 7.78, 17.66], [-7.57, 5.49, 18.15], [-6.05, 9.17, 19.05], [-7.56, 8.24, 19.96], [-9.09, 5.93, 20.5], [-7.57, 6.86, 21.36], [-9.08, 7.83, 22.21], [-7.58, 5.59, 22.89], [-6.05, 9.05, 23.72], [-7.59, 8.38, 24.62], [-3.03, 6.22, 6.54], [-1.51, 6.82, 7.52], [-3.03, 7.89, 8.37], [-1.51, 5.54, 8.98], [-3.03, 4.59, 9.86], [-4.54, 3.66, 10.75], [-3.03, 5.96, 11.27], [-1.51, 6.88, 12.17], [-3.03, 7.78, 13.08], [-1.51, 5.49, 13.56], [-3.03, 4.59, 14.46], [-4.54, 3.68, 15.37], [-3.03, 5.97, 15.85], [-1.51, 6.88, 16.76], [-3.03, 7.78, 17.66], [-1.51, 5.49, 18.15], [-3.03, 4.59, 19.05], [-4.55, 3.65, 19.95], [-3.03, 5.91, 20.53], [-1.51, 6.85, 21.35], [-3.01, 7.82, 22.23], [-1.49, 5.61, 22.92], [-3.0, 4.51, 23.62], [-4.5, 3.68, 24.63], [-0.0, 1.64, 6.54], [-13.62, 11.41, 7.52], [-0.0, 3.31, 8.37], [-13.62, 10.13, 8.98], [-0.0, 0.0, 9.86], [1.51, 3.66, 10.75], [0.0, 1.37, 11.27], [-13.62, 11.47, 12.17], [0.0, 3.2, 13.08], [-13.62, 10.08, 13.56], [0.0, 0.0, 14.46], [1.51, 3.68, 15.37], [0.0, 1.39, 15.85], [-13.62, 11.47, 16.76], [0.0, 3.2, 17.66], [-13.62, 10.08, 18.15], [0.0, 0.0, 19.05], [1.52, 3.69, 19.97], [-0.0, 1.39, 20.47], [1.52, 2.33, 21.33], [0.02, 3.23, 22.3], [-13.61, 10.15, 22.72], [-0.03, 0.1, 23.6], [1.62, 4.04, 24.73], [-0.0, 6.22, 6.54], [-1.51, 2.24, 7.52], [-3.03, 3.31, 8.37], [-1.51, 0.95, 8.98], [-0.0, 4.59, 9.86], [-1.51, 3.66, 10.75], [0.0, 5.96, 11.27], [-1.51, 2.29, 12.17], [-3.03, 3.2, 13.08], [1.51, 5.49, 13.56], [0.0, 4.59, 14.46], [-1.51, 3.68, 15.37], [0.0, 5.97, 15.85], [-1.51, 2.29, 16.76], [-3.03, 3.2, 17.66], [1.51, 5.49, 18.15], [0.0, 4.59, 19.05], [-1.5, 3.68, 19.96], [0.0, 5.94, 20.48], [-1.51, 2.31, 21.35], [-3.04, 3.26, 22.18], [-1.57, 1.02, 22.82], [-0.01, 4.5, 23.81], [-1.58, 3.72, 24.58], [-5.37, 7.04, 47.22], [-2.57, 3.53, 47.19], [-3.12, 7.49, 47.2], [-1.84, 1.68, 45.67], [-2.85, 5.51, 45.69], [-4.87, 5.13, 44.28], [-0.84, 5.88, 44.29], [-5.38, 7.03, 42.85], [-4.37, 3.21, 42.85], [-2.35, 3.59, 41.46], [-3.36, 7.42, 41.46], [-1.85, 1.68, 40.03], [-2.85, 5.5, 40.03], [-4.87, 5.12, 38.65], [-0.84, 5.89, 38.65], [-5.38, 7.03, 37.21], [-4.37, 3.21, 37.21], [-2.35, 3.59, 35.82], [-3.36, 7.42, 35.82], [-1.85, 1.68, 34.39], [-2.85, 5.5, 34.39], [-4.87, 5.12, 33.01], [-0.84, 5.89, 33.01], [-5.34, 7.04, 31.56], [-4.34, 3.21, 31.55], [-2.35, 3.59, 30.12], [-3.32, 7.41, 30.17], [-1.84, 1.68, 28.64], [-2.84, 5.52, 28.66], [-4.96, 5.51, 27.29], [-0.79, 5.67, 27.17], [-4.39, 3.32, 26.79], [-0.33, 3.98, 47.22], [-12.66, 9.64, 47.19], [1.92, 4.43, 47.2], [-11.93, 7.8, 45.67], [-12.94, 11.62, 45.69], [0.18, 2.07, 44.28], [-10.93, 12.0, 44.29], [-0.33, 3.98, 42.85], [-14.46, 9.33, 42.85], [-12.44, 9.71, 41.46], [1.69, 4.36, 41.46], [-11.93, 7.8, 40.03], [-12.94, 11.62, 40.03], [0.17, 2.06, 38.65], [-10.92, 12.0, 38.65], [-0.33, 3.98, 37.21], [-14.46, 9.33, 37.21], [-12.44, 9.71, 35.82], [1.69, 4.36, 35.82], [-11.93, 7.8, 34.39], [-12.94, 11.62, 34.39], [0.17, 2.06, 33.01], [-10.92, 12.0, 33.01], [-0.34, 3.97, 31.53], [-14.5, 9.32, 31.56], [-12.48, 9.7, 30.22], [1.66, 4.37, 30.14], [-11.97, 7.79, 28.78], [-12.97, 11.58, 28.73], [0.14, 2.29, 27.22], [-10.88, 11.6, 27.36], [-14.39, 9.23, 26.95], [-10.42, 10.09, 47.22], [-7.62, 6.58, 47.19], [-8.17, 10.55, 47.2], [-6.89, 4.74, 45.67], [-7.9, 8.56, 45.69], [-9.91, 8.18, 44.28], [-5.88, 8.94, 44.29], [-10.42, 10.09, 42.85], [-9.41, 6.27, 42.85], [-7.39, 6.65, 41.46], [-8.4, 10.47, 41.46], [-6.89, 4.74, 40.03], [-7.9, 8.56, 40.03], [-9.92, 8.18, 38.65], [-5.88, 8.94, 38.65], [-10.42, 10.09, 37.21], [-9.41, 6.27, 37.21], [-7.39, 6.65, 35.82], [-8.4, 10.47, 35.82], [-6.89, 4.74, 34.39], [-7.9, 8.56, 34.39], [-9.92, 8.18, 33.01], [-5.88, 8.94, 33.01], [-10.45, 10.09, 31.57], [-9.4, 6.27, 31.59], [-7.38, 6.63, 30.23], [-8.4, 10.49, 30.25], [-6.87, 4.74, 28.74], [-7.89, 8.57, 28.85], [-9.96, 8.52, 27.45], [-5.86, 8.69, 27.37], [-9.42, 6.31, 27.4]], "relaxed_positions_A": [[-12.11, 10.81, 6.54], [-10.59, 11.41, 7.52], [-12.11, 12.48, 8.37], [-10.59, 10.13, 8.98], [-12.11, 9.18, 9.86], [-10.59, 12.83, 10.75], [-12.11, 10.55, 11.27], [-10.59, 11.47, 12.17], [-12.11, 12.37, 13.08], [-10.59, 10.08, 13.56], [-12.11, 9.17, 14.46], [-13.62, 8.27, 15.37], [-12.11, 10.56, 15.85], [-10.59, 11.47, 16.76], [-12.11, 12.37, 17.66], [-10.59, 10.08, 18.15], [-12.11, 9.17, 19.05], [-13.63, 8.26, 19.94], [-12.1, 10.56, 20.47], [-10.59, 11.48, 21.36], [-12.1, 12.45, 22.26], [-10.58, 10.26, 22.91], [-12.1, 9.2, 23.64], [-13.64, 8.95, 24.79], [-9.08, 10.81, 6.54], [-10.59, 6.82, 7.52], [-12.11, 7.89, 8.37], [-7.57, 10.13, 8.98], [-9.08, 9.18, 9.86], [-10.59, 8.25, 10.75], [-9.08, 10.55, 11.27], [-10.59, 6.88, 12.17], [-12.11, 7.78, 13.08], [-7.57, 10.08, 13.56], [-9.08, 9.17, 14.46], [-10.59, 8.27, 15.37], [-9.08, 10.56, 15.85], [-10.59, 6.88, 16.76], [-12.11, 7.78, 17.66], [-7.57, 10.08, 18.15], [-9.08, 9.17, 19.05], [-10.6, 8.24, 19.95], [-9.08, 10.53, 20.5], [-10.6, 6.87, 21.41], [-12.14, 7.87, 22.22], [-7.56, 10.17, 22.92], [-9.09, 9.07, 23.7], [-10.67, 8.3, 24.44], [-6.05, 6.22, 6.54], [-4.54, 6.82, 7.52], [-6.05, 7.89, 8.37], [-4.54, 5.54, 8.98], [-6.05, 4.59, 9.86], [-4.54, 8.25, 10.75], [-6.05, 5.96, 11.27], [-4.54, 6.88, 12.17], [-6.05, 7.78, 13.08], [-4.54, 5.49, 13.56], [-6.05, 4.59, 14.46], [-4.54, 8.27, 15.37], [-6.05, 5.97, 15.85], [-4.54, 6.88, 16.76], [-6.05, 7.78, 17.66], [-4.54, 5.49, 18.15], [-6.05, 4.59, 19.05], [-4.54, 8.23, 19.94], [-6.05, 5.92, 20.51], [-4.54, 6.89, 21.38], [-6.05, 7.83, 22.23], [-4.53, 5.59, 22.92], [-6.04, 4.52, 23.68], [-4.47, 8.29, 24.54], [-9.08, 6.22, 6.54], [-7.57, 6.82, 7.52], [-9.08, 7.89, 8.37], [-7.57, 5.54, 8.98], [-6.05, 9.18, 9.86], [-7.57, 8.25, 10.75], [-9.08, 5.96, 11.27], [-7.57, 6.88, 12.17], [-9.08, 7.78, 13.08], [-7.57, 5.49, 13.56], [-6.05, 9.17, 14.46], [-7.57, 8.27, 15.37], [-9.08, 5.97, 15.85], [-7.57, 6.88, 16.76], [-9.08, 7.78, 17.66], [-7.57, 5.49, 18.15], [-6.05, 9.17, 19.05], [-7.56, 8.23, 19.94], [-9.09, 5.93, 20.5], [-7.57, 6.87, 21.38], [-9.08, 7.86, 22.19], [-7.58, 5.6, 22.91], [-6.05, 9.03, 23.76], [-7.6, 8.31, 24.58], [-3.03, 6.22, 6.54], [-1.51, 6.82, 7.52], [-3.03, 7.89, 8.37], [-1.51, 5.54, 8.98], [-3.03, 4.59, 9.86], [-4.54, 3.66, 10.75], [-3.03, 5.96, 11.27], [-1.51, 6.88, 12.17], [-3.03, 7.78, 13.08], [-1.51, 5.49, 13.56], [-3.03, 4.59, 14.46], [-4.54, 3.68, 15.37], [-3.03, 5.97, 15.85], [-1.51, 6.88, 16.76], [-3.03, 7.78, 17.66], [-1.51, 5.49, 18.15], [-3.03, 4.59, 19.05], [-4.54, 3.64, 19.92], [-3.04, 5.92, 20.51], [-1.51, 6.86, 21.36], [-3.01, 7.85, 22.2], [-1.5, 5.61, 22.91], [-3.01, 4.52, 23.63], [-4.5, 3.65, 24.54], [-0.0, 1.64, 6.54], [-13.62, 11.41, 7.52], [-0.0, 3.31, 8.37], [-13.62, 10.13, 8.98], [-0.0, 0.0, 9.86], [1.51, 3.66, 10.75], [0.0, 1.37, 11.27], [-13.62, 11.47, 12.17], [0.0, 3.2, 13.08], [-13.62, 10.08, 13.56], [0.0, 0.0, 14.46], [1.51, 3.68, 15.37], [0.0, 1.39, 15.85], [-13.62, 11.47, 16.76], [0.0, 3.2, 17.66], [-13.62, 10.08, 18.15], [0.0, 0.0, 19.05], [1.52, 3.68, 19.94], [-0.0, 1.39, 20.47], [1.51, 2.35, 21.34], [0.02, 3.26, 22.28], [-13.61, 10.18, 22.73], [-0.02, 0.1, 23.61], [1.62, 3.98, 24.69], [-0.0, 6.22, 6.54], [-1.51, 2.24, 7.52], [-3.03, 3.31, 8.37], [-1.51, 0.95, 8.98], [-0.0, 4.59, 9.86], [-1.51, 3.66, 10.75], [0.0, 5.96, 11.27], [-1.51, 2.29, 12.17], [-3.03, 3.2, 13.08], [1.51, 5.49, 13.56], [0.0, 4.59, 14.46], [-1.51, 3.68, 15.37], [0.0, 5.97, 15.85], [-1.51, 2.29, 16.76], [-3.03, 3.2, 17.66], [1.51, 5.49, 18.15], [0.0, 4.59, 19.05], [-1.5, 3.67, 19.94], [0.01, 5.95, 20.47], [-1.51, 2.32, 21.37], [-3.04, 3.29, 22.15], [-1.57, 1.04, 22.84], [-0.01, 4.52, 23.83], [-1.58, 3.69, 24.54], [-5.37, 7.02, 47.19], [-2.57, 3.51, 47.16], [-3.12, 7.47, 47.17], [-1.84, 1.66, 45.64], [-2.85, 5.49, 45.67], [-4.86, 5.11, 44.26], [-0.84, 5.86, 44.26], [-5.37, 7.01, 42.82], [-4.36, 3.19, 42.82], [-2.35, 3.57, 41.44], [-3.35, 7.4, 41.44], [-1.84, 1.66, 40.0], [-2.85, 5.48, 40.0], [-4.87, 5.1, 38.62], [-0.83, 5.87, 38.62], [-5.37, 7.01, 37.18], [-4.36, 3.19, 37.18], [-2.35, 3.57, 35.8], [-3.35, 7.4, 35.8], [-1.84, 1.66, 34.36], [-2.85, 5.48, 34.36], [-4.87, 5.1, 32.98], [-0.83, 5.87, 32.98], [-5.34, 7.02, 31.54], [-4.34, 3.2, 31.52], [-2.34, 3.57, 30.09], [-3.32, 7.4, 30.13], [-1.83, 1.65, 28.62], [-2.83, 5.5, 28.65], [-4.94, 5.45, 27.22], [-0.78, 5.63, 27.11], [-4.38, 3.26, 26.76], [-0.33, 3.96, 47.19], [-12.66, 9.62, 47.16], [1.92, 4.41, 47.17], [-11.93, 7.78, 45.64], [-12.94, 11.6, 45.67], [0.18, 2.05, 44.26], [-10.93, 11.98, 44.26], [-0.33, 3.96, 42.82], [-14.45, 9.31, 42.82], [-12.43, 9.69, 41.44], [1.69, 4.34, 41.44], [-11.93, 7.78, 40.0], [-12.94, 11.6, 40.0], [0.18, 2.05, 38.62], [-10.92, 11.98, 38.62], [-0.33, 3.96, 37.18], [-14.45, 9.31, 37.18], [-12.43, 9.69, 35.8], [1.69, 4.34, 35.8], [-11.93, 7.78, 34.36], [-12.94, 11.6, 34.36], [0.18, 2.05, 32.98], [-10.92, 11.98, 32.98], [-0.34, 3.95, 31.52], [-14.5, 9.3, 31.54], [-12.48, 9.67, 30.2], [1.66, 4.34, 30.12], [-11.96, 7.76, 28.76], [-12.97, 11.55, 28.72], [0.15, 2.24, 27.16], [-10.87, 11.58, 27.33], [-14.41, 9.19, 26.93], [-10.41, 10.07, 47.19], [-7.62, 6.56, 47.16], [-8.17, 10.53, 47.17], [-6.88, 4.72, 45.64], [-7.89, 8.54, 45.67], [-9.91, 8.16, 44.26], [-5.88, 8.92, 44.26], [-10.42, 10.07, 42.82], [-9.41, 6.25, 42.82], [-7.39, 6.63, 41.44], [-8.4, 10.45, 41.44], [-6.89, 4.72, 40.0], [-7.9, 8.54, 40.0], [-9.91, 8.16, 38.62], [-5.88, 8.92, 38.62], [-10.42, 10.07, 37.18], [-9.41, 6.25, 37.18], [-7.39, 6.63, 35.8], [-8.4, 10.45, 35.8], [-6.89, 4.72, 34.36], [-7.9, 8.54, 34.36], [-9.91, 8.16, 32.98], [-5.88, 8.92, 32.98], [-10.44, 10.07, 31.55], [-9.39, 6.25, 31.56], [-7.37, 6.62, 30.19], [-8.39, 10.47, 30.22], [-6.86, 4.73, 28.7], [-7.89, 8.56, 28.8], [-9.96, 8.48, 27.37], [-5.84, 8.66, 27.29], [-9.4, 6.29, 27.23]], "largest_force_eV_per_A": 0.014}, "notes_on_the_results": {"warnings": ["AlGaAs₂'s bare levels, and so the dipole, are those of its partly filled plane, and may be far from a real surface's. So may the line-up, where the crystals hardly bond.", "The joined cell has rearranged, moving an atom of Ga in AlGaAs₂ by 1.3 Å, and another search could end elsewhere.", "Alone, the slab of AlGaAs₂ has rearranged, moving an atom of Ga by 1.2 Å, much as in the joined cell. Its bare levels are that slab's, and the work is measured against it."]}, "run_times": ["structure search with the learned potential PET-MAD and D3 (264 atoms): 503 s on 16 vCPUs (AMD EPYC).", "r²SCAN+rVV10 potentials and edges of a bulk crystal in our DFT code, 2 runs (4 to 6 atoms): 3 to 7 s each on 16 vCPUs (AMD EPYC, Intel Xeon).", "HSE06 band edges of a bulk crystal in our DFT code, 2 runs (4 to 6 atoms): 5 to 9 s each on 16 vCPUs (AMD EPYC, Intel Xeon).", "r²SCAN+rVV10 relaxation of a slab in our DFT code, 3 runs (96 to 264 atoms): 160 to 2,533 s each on 16 vCPUs (AMD EPYC, Intel Xeon).", "r²SCAN+rVV10 single point of a slab in our DFT code, 3 runs (96 to 264 atoms): 77 to 953 s each on 16 vCPUs (AMD EPYC, Intel Xeon)."]}